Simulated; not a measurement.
{"formula": "Sr2SnTe2S2", "space_group": "P2_1/m", "property": "Seebeck coefficient against doping and temperature", "of": {"carriers": "holes"}, "method": {"name": "Boltzmann equation at a constant relaxation time, on HSE06's bands with spin–orbit coupling, as our own script fitted them to its levels and r²SCAN's", "program": "The DFT code and BoltzTraP2 26.3.1", "known_error": "In our tests on 16 doped crystals with gaps under 1 eV in r²SCAN, it missed 66 measured coefficients by 20 μV/K in the median, and nine in ten by under 70. Our checks add no k-points between the lines that a note describes, so a value can occasionally be off by several times what they show, above all where many bands cross near an edge, as in a supercell."}, "notes": ["Each mass is that of one parabolic band with as many holes and the same conductivity or Seebeck coefficient. Those are of the holes alone, and count the undoped crystal's own among them.", "The values without an axis are for grains of all orientations side by side. In so low a symmetry the axes are the conductivity's principal ones, which are found anew at each doping and temperature.", "While one sign of carrier conducts, the coefficient depends on how the relaxation time changes with energy, and not on its length. The second set of values has scattering in proportion to the density of states, which in doped crystals missed measurements by more, nearly always falling short, and sometimes had the wrong sign.", "The highest power factor is sought among the dopings of 10¹⁷ to 10²¹ per cm³ that give the coefficient the carriers' own sign, and leave the Fermi level within 0.5 eV of the gap.", "Doping only moves the Fermi level in the static crystal's bands, which is crude at 10²¹ per cm³. Phonon drag and polarons are left out, and whether the crystal can be so doped or so heated isn't calculated.", "The remaining notes are on the crystal's structure and ground state.", "Without spin–orbit coupling, a narrow gap in r²SCAN+rVV10 of a compound of Sb, Te, Hg or Tl can be too wide as well as too narrow."], "caution": "Some of these results are doubtful; see the notes after them.", "values": {"net_doping_per_cm3": [1e+18, 1e+19, 1e+20, 1e+21], "seebeck_coefficient_microvolt_per_K": {"300 K": [399, 211, 75, 15], "600 K": [502, 307, 138, 33], "900 K": [440, 366, 185, 55]}, "seebeck_coefficient_with_scattering_by_density_of_states_microvolt_per_K": {"300 K": [340, 154, 31, -25], "600 K": [433, 239, 73, -19], "900 K": [379, 292, 112, -8]}, "seebeck_coefficient_by_axis_microvolt_per_K": {"best conducting": {"300 K": [400, 212, 74, 26], "600 K": [502, 307, 137, 49], "900 K": [544, 370, 188, 68]}, "second": {"300 K": [392, 204, 74, 0], "600 K": [497, 303, 137, 11], "900 K": [174, 359, 182, 45]}, "third": {"300 K": [407, 219, 80, -9], "600 K": [509, 314, 141, -9], "900 K": [518, 366, 179, 3]}}, "conductivity_over_relaxation_time_1e18_per_ohm_m_s": {"300 K": [0.061, 0.59, 4.7, 23], "600 K": [0.05, 0.49, 4.3, 21], "900 K": [0.048, 0.41, 3.7, 20]}, "conductivity_over_relaxation_time_by_axis_1e18_per_ohm_m_s": {"best conducting": {"300 K": [0.11, 1.1, 8.6, 43], "600 K": [0.092, 0.9, 7.7, 41], "900 K": [0.081, 0.75, 6.7, 39]}, "second": {"300 K": [0.042, 0.4, 3.0, 14], "600 K": [0.033, 0.32, 2.7, 12], "900 K": [0.039, 0.27, 2.3, 11]}, "third": {"300 K": [0.03, 0.29, 2.5, 11], "600 K": [0.026, 0.26, 2.3, 9.4], "900 K": [0.024, 0.22, 2.0, 8.1]}}, "undoped_seebeck_coefficient_microvolt_per_K": {"600 K": -289, "900 K": -253}, "undoped_seebeck_coefficient_with_scattering_by_density_of_states_microvolt_per_K": {"600 K": -243, "900 K": -228}, "undoped_seebeck_coefficient_by_axis_microvolt_per_K": {"best conducting": {"600 K": -721, "900 K": -556}, "second": {"600 K": 550, "900 K": 381}, "third": {"600 K": 207, "900 K": 144}}, "undoped_conductivity_over_relaxation_time_1e18_per_ohm_m_s": {"600 K": 0.00093, "900 K": 0.029}, "undoped_conductivity_over_relaxation_time_by_axis_1e18_per_ohm_m_s": {"best conducting": {"600 K": 0.0018, "900 K": 0.056}, "second": {"600 K": 0.00075, "900 K": 0.022}, "third": {"600 K": 0.00028, "900 K": 0.0082}}, "undoped_carriers_of_each_sign_per_cm3": {"600 K": 6400000000000000.0, "900 K": 2.2e+17}, "fermi_level_below_the_valence_band_top_eV": {"300 K": [-0.05, 0.01, 0.13, 0.42], "600 K": [-0.17, -0.05, 0.11, 0.41], "900 K": [-0.32, -0.14, 0.07, 0.39]}, "conductivity_mass_in_electron_masses": {"300 K": [0.46, 0.48, 0.6, 1.2], "600 K": [0.56, 0.57, 0.66, 1.3], "900 K": [0.68, 0.69, 0.77, 1.4]}, "seebeck_mass_in_electron_masses": {"300 K": [0.48, 0.49, 0.56, 0.49], "600 K": [0.53, 0.54, 0.58, 0.55], "900 K": [0.58, 0.58, 0.61, 0.62]}, "highest_power_factor_over_relaxation_time_1e10_W_per_m_K2_s": {"300 K": 3.0, "600 K": 8.1, "900 K": 13}, "doping_at_that_power_factor_per_cm3": {"300 K": 3e+19, "600 K": 1e+20, "900 K": 2e+20}, "seebeck_coefficient_at_that_power_factor_microvolt_per_K": {"300 K": 137, "600 K": 140, "900 K": 156}, "gap_of_these_bands_eV": 0.87}, "structure": {"cell": {"a": 7.359, "b": 6.994, "c": 8.563, "beta": 106.45}, "sites": [["Sr", "2e", 0.2117, 0.25, 0.0574], ["Sr", "2e", 0.1758, 0.25, 0.5411], ["Sn", "2e", 0.7519, 0.25, 0.1825], ["Te", "2e", 0.5975, 0.25, 0.4313], ["Te", "2e", 0.5726, 0.25, 0.8619], ["S", "4f", 0.012, 0.4976, 0.7614]], "relaxed_in": "r²SCAN+rVV10", "starting_structure": "a guess, made by putting other elements into a known structure and scaling its cell"}, "ground_state": {"method": "r²SCAN+rVV10", "program": "dft", "energy_above_hull_meV_per_atom": 85, "magnetic_order": "none"}, "notes_on_the_results": {"notes": ["The bands are r²SCAN's, corrected by a fit to HSE06's own levels at 36 k-points. Near the edges the fit misses a point that is left out of it by about 1 meV, on average.", "The bands have a gap of 0.87 eV, against a gap of 0.52 eV in r²SCAN with spin–orbit coupling. HSE06 was made self-consistent on a thin k-mesh, which can widen a narrow gap by about 0.05 eV.", "Within 0.3 eV of their top, the valence bands have maxima at Γ (one valley).", "The sums count the calculated bands' states within 1.2 eV of the band edges, with BoltzTraP2's limit on the Fermi function's argument (fd._FD_XMAX) set to 60. For the second set, our script finds the mean squared velocity at each energy in bins of 0.005 meV, on up to eight randomly shifted k-meshes.", "BoltzTraP2 interpolated the bands from 3,122 k-points that symmetry leaves distinct, and misses further points near the edges by about 1 meV. The crystal's lattice planes lie up to 8.2 Å apart, so each k-point near a band edge was put on a line of 12 across the zone, at right angles to those planes. As a check, the sums were repeated with lines of half as many, and with a Fourier series that is smoother from one line to the next, each time with other random shifts. That changes the given tables of Seebeck coefficients and conductivities by 2% or less, with a coefficient's size taken as at least 86 μV/K and at most 500.", "The undoped crystal's own electrons and holes change the coefficient by 10 μV/K or more up to 10¹⁸ per cm³ at 900 K, and the second set's often at heavier doping and lower temperature too. Those values hang on the gap, and on giving electrons and holes the same relaxation time.", "The undoped values hang on the gap, and the coefficient above all on the assumption that electrons and holes have the same relaxation time. At 600 K they hold only for a perfect crystal, since a real one's defects can outnumber so few carriers. At 300 K so few carriers cross the gap that they aren't given.", "The remaining notes are on the crystal's structure and ground state.", "The crystal's relaxation moved far from the starting structure."]}, "run_times": {"this_property": ["r²SCAN single point (14 atoms, 24 k-points): 14 s on 4 vCPUs (AMD EPYC).", "r²SCAN single point (14 atoms, 96 k-points): 10 s on 16 vCPUs (AMD EPYC).", "r²SCAN single point with band energies, 3 runs (14 atoms, 60 k-points): from 9 s (bands at 22 k-points) to 27 s (bands at 127 k-points) on 16 vCPUs (AMD EPYC), summing to 47 s.", "r²SCAN single point with band energies (14 atoms, 60 k-points, bands at 11 k-points): 22 s on 4 vCPUs (AMD EPYC).", "r²SCAN+SOC single point with band energies, 11 runs (14 atoms, 48 k-points): from 24 s (bands at 6 k-points) to 2.3 min (bands at 75 k-points) on 16 vCPUs (Intel Xeon), summing to 17 min.", "Gaussian-process model of a hybrid's correction to the bands, 3 runs: 1 to 2 s each on 4 vCPUs (AMD EPYC), summing to 5 s.", "HSE06+SOC single point with band energies, 3 runs (14 atoms, 12 k-points, light settings): from 1.9 min (bands at 9 k-points) to 2.4 min (bands at 12 k-points) on 32 vCPUs (Intel Xeon), summing to 6.2 min.", "r²SCAN+SOC single point with band energies, 25 runs (14 atoms, 48 k-points): from 70 s to 7.3 min (both of those: bands at 100 k-points) on 16 vCPUs (Intel Xeon), summing to 72 min.", "BoltzTraP2, band interpolation and Boltzmann transport, 3 runs (14 atoms, 6 bands): from 66 s to 2.1 min (both of those: 3,122 irreducible k-points) on 4 vCPUs (Intel Xeon), summing to 4.4 min.", "BoltzTraP2, band interpolation and search for valleys (14 atoms, 6 bands, 633 irreducible k-points): 13 s on 4 vCPUs (Intel Xeon).", "Together these used 28 vCPU-hours."]}}